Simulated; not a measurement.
{"subject": "Diffusion of Ru along the Σ5 (210)[001] symmetric tilt boundary of Rh (fcc)", "series": ["Solutes and the host's own atoms diffusing along the Σ5 (210)[001] symmetric tilt boundary of Rh (fcc), in which the moving element changes", "Diffusion of Ru along grain boundaries of Rh (fcc), in which the boundary changes", "Diffusion of Ru along the Σ5 (210)[001] symmetric tilt boundary of metals, in which the host changes"], "method": "Plane-wave PAW r²SCAN in our DFT code, at a cutoff of 450 eV, with no spin–orbit coupling, zero-point energy, tunnelling or entropy. The periodic cell has 150 sites and one defect, 8.5 Å from its images. Its size is fixed, as are the atoms at its second boundary, 13.1 Å away. The perfect crystal's cell has 108 sites, and meshes that are about as dense. A learned potential proposed the defect's forms and the hops between them, some of several atoms at once, within about 4.5 Å of the boundary. An optimiser of ours then relaxed on r²SCAN's forces the forms that might be lowest, and the forms and saddles of the lowest routes, aiming at 0.03 eV/Å, on 5 k-points and with a Gaussian smearing of 0.25 eV. Those runs had no spin. It passed by those of the host's hops that the potential, corrected by the case's DFT results, put about 0.3 eV or more under their route's top. Hops in which atoms pass from site to site in a ring round the cell were left out. Each relaxed hop was traced from end to end, in steps that move no atom by more than about 1 Å, so a short one may have no points but its ends and its top. No frequencies were calculated. Each energy is a single point on 25 k-points, with a search for lower electronic states, extrapolated from a smearing of 0.15 eV. There the program solves a few k-points and interpolates to the rest, and the search's trials take a coarser mesh. The other methods are such single points on r²SCAN's deciding structures, on 25 k-points, scaled to their own volume of Rh: PBEsol (360 eV, lengths × 0.9943) and RPBE (360 eV, lengths × 1.0142). Lengths, charges and moments are r²SCAN's. A route is a chain of hops that carries Ru on without end, at least partly along the named direction, and its migration barrier is its highest point over that defect's lowest form. A guest and its vacancy or extra atom travel together, within about half the cell's width, so routes on which they part are left out. Each activation energy counts from the lowest state in its own cell, so where the boundary binds the mover it can have a higher one than the crystal and still carry more. An activation energy adds the cost of forming that defect from the lowest state of Ru in the same cell, with the host's atoms taken from or given to the perfect crystal.", "known_errors": "In random cases without a gap, a second search, twice as hard and on another potential, changed the easiest direction's value by 0.03 eV on average (2% of the mean value), and by over 0.1 eV in 4 of 32, and the other direction's by 0.02 eV on average (1% of the mean value), and by over 0.1 eV in 3 of 32. In tests, mostly of metals' grain boundaries, a new search in a cell of about twice the area changed the easiest direction's value by 0.15 eV on average (8% of the mean value), and by over 0.1 eV in 7 of 12, and the other direction's by 0.13 eV on average (6% of the mean value), and by over 0.1 eV in 3 of 11. One ordered boundary or interface at 0 K isn't a real one, which is more disordered and has many routes.", "lab_check": "This sort missed its lab check, of activation energies in metals. Differences between guests in one metal were off by 0.41 eV, or 148% of their measured size. Differences between metals' self-diffusion were off by 0.50 eV, or 54% of their measured size. Most guests' measurements are of the triple product, which includes segregation, and were compared with the route's top over the guest in the perfect crystal. The median of three of our higher-energy boundaries stood for a polycrystal. Each was taken in its easiest direction, though a real polycrystal needs the harder ones too.", "clean_boundary": {"method": "r²SCAN", "crystal": "fcc", "sigma": 5, "disorientation_deg": 36.87, "energy_J_m2": 1.457, "excess_volume_A": 0.38, "work_of_separation_J_m2": 4.15, "roomiest_hole_radius_A": 2.2, "roomiest_hole_radius_in_the_bulk_A": 1.9, "repeat_in_coincidence_cells": 1, "found_by": "A search of 1,798 trials on interatomic potentials, ranked by the learned PET-MAD, varied the grains' slide, the boundary's number of atoms and its repeat, at the crystal's composition. r²SCAN relaxed the lowest candidates, and this is the lowest of those that ended soundly, or the simplest that ties with it."}, "doubts": ["Some of these results are doubtful; see the notes after them."], "in_the_perfect_crystal": [{"defect": "Ru on a site", "searched": {"PET-MAD": {"starts": 5, "forms": 1}, "r²SCAN": {"forms": 1}}, "forms": [{"form": "A", "Ru": {"neighbours_A": {"Rh": [2.67, 2.67, 2.67, 2.67, 2.67, 2.67, 2.67, 2.67, 2.67, 2.67, 2.67, 2.67]}, "next_atom_beyond_those_A": 3.8, "Voronoi_volume_A3": 13.5, "from_the_nearest_Rh_site_A": 0.0, "Bader_charge_e": 0.25}, "over_the_lowest_form_eV": {"r²SCAN": 0.0}}], "lowest_form_over_the_lowest_state_of_Ru_here_eV": {"r²SCAN": 0.0, "PBEsol": 0.0, "RPBE": 0.0}}, {"defect": "Ru in place of Rh, with one Rh vacancy", "searched": {"PET-MAD": {"starts": 20, "forms": 5, "paths": 11}, "r²SCAN": {"forms": 5, "paths": 1}}, "forms": [{"form": "A", "Ru": {"neighbours_A": {"Rh": [2.66, 2.66, 2.66, 2.66, 2.67, 2.67, 2.68, 2.68, 2.68, 2.68, 2.69, 2.69]}, "next_atom_beyond_those_A": 3.79, "Voronoi_volume_A3": 13.6, "from_the_nearest_Rh_site_A": 0.02, "Bader_charge_e": 0.26}, "emptiest_Rh_site_before_it_was_emptied": {"neighbours_A": {"Rh": [2.69, 2.69, 2.69, 2.69, 2.69, 2.69, 2.69, 2.69, 2.69, 2.69, 2.69, 2.69]}, "next_atom_beyond_those_A": 3.8, "Voronoi_volume_A3": 13.7}, "nearest_atom_to_that_site_now_A": 2.64, "Ru_to_that_A": 5.35, "over_the_lowest_form_eV": {"r²SCAN": 0.0}}, {"form": "B", "Ru": {"neighbours_A": {"Rh": [2.66, 2.66, 2.66, 2.66, 2.67, 2.67, 2.67, 2.67, 2.69, 2.69, 2.69, 2.69]}, "next_atom_beyond_those_A": 3.8, "Voronoi_volume_A3": 13.5, "from_the_nearest_Rh_site_A": 0.02, "Bader_charge_e": 0.23}, "emptiest_Rh_site_before_it_was_emptied": {"neighbours_A": {"Rh": [2.69, 2.69, 2.69, 2.69, 2.69, 2.69, 2.69, 2.69, 2.69, 2.69, 2.69, 2.69]}, "next_atom_beyond_those_A": 3.8, "Voronoi_volume_A3": 13.7}, "nearest_atom_to_that_site_now_A": 2.64, "Ru_to_that_A": 3.78, "over_the_lowest_form_eV": {"r²SCAN": 0.02}}, {"form": "C", "Ru": {"neighbours_A": {"Rh": [2.67, 2.67, 2.67, 2.67, 2.67, 2.67, 2.67, 2.68, 2.68, 2.68, 2.69, 2.69]}, "next_atom_beyond_those_A": 3.8, "Voronoi_volume_A3": 13.5, "from_the_nearest_Rh_site_A": 0.0, "Bader_charge_e": 0.24}, "emptiest_Rh_site_before_it_was_emptied": {"neighbours_A": {"Rh": [2.69, 2.69, 2.69, 2.69, 2.69, 2.69, 2.69, 2.69, 2.69, 2.69, 2.69, 2.69]}, "next_atom_beyond_those_A": 3.8, "Voronoi_volume_A3": 13.7}, "nearest_atom_to_that_site_now_A": 2.64, "Ru_to_that_A": 4.65, "over_the_lowest_form_eV": {"r²SCAN": 0.05}}, {"form": "D", "Ru": {"neighbours_A": {"Rh": [2.63, 2.64, 2.64, 2.64, 2.66, 2.66, 2.66, 2.68, 2.68, 2.68, 2.68]}, "next_atom_beyond_those_A": 3.76, "Voronoi_volume_A3": 14.3, "from_the_nearest_Rh_site_A": 0.01, "Bader_charge_e": 0.25}, "emptiest_Rh_site_before_it_was_emptied": {"neighbours_A": {"Rh": [2.69, 2.69, 2.69, 2.69, 2.69, 2.69, 2.69, 2.69, 2.69, 2.69, 2.69, 2.69]}, "next_atom_beyond_those_A": 3.8, "Voronoi_volume_A3": 13.7}, "nearest_atom_to_that_site_now_A": 2.63, "Ru_to_that_A": 2.67, "over_the_lowest_form_eV": {"r²SCAN": 0.08}}], "lowest_form_over_the_lowest_state_of_Ru_here_eV": {"r²SCAN": 1.79, "PBEsol": 2.03, "RPBE": 1.68}, "main_hops": [{"hop": 1, "between_forms": ["D", "D"], "atoms_that_move_A": [["Ru", 2.66]], "Ru_at_the_top": {"neighbours_A": {"Rh": [2.44, 2.44, 2.44, 2.44, 2.88, 2.89, 2.9, 2.9]}, "next_atom_beyond_those_A": 3.53, "Voronoi_volume_A3": 17.0, "Bader_charge_e": 0.4, "moment_muB": 1.63}, "top_over_its_two_ends_eV": {"r²SCAN": [2.04, 2.04]}, "top_over_the_lowest_form_eV": {"r²SCAN": 2.12}}], "lowest_route_in_any_direction": {"hops_in_a_repeat": 4, "repeat_A": 2.69, "highest_hop": 1, "migration_barrier_eV": {"r²SCAN": 2.12, "PBEsol": 2.41, "RPBE": 2.08}}}, {"defect": "Ru as an interstitial, or on a site beside an interstitial Rh atom", "not_calculated": "The learned potential put this defect's forms, and any routes that it found, over 1 eV above another's."}], "at_the_boundary": [{"defect": "Ru on a site", "searched": {"PET-MAD": {"starts": 27, "forms": 11}, "r²SCAN": {"forms": 6}}, "forms": [{"form": "A", "Ru": {"height_A": 1.15, "neighbours_A": {"Rh": [2.34, 2.54, 2.55, 2.55, 2.57, 2.64, 2.64, 2.76, 2.76, 2.88]}, "next_atom_beyond_those_A": 3.62, "Voronoi_volume_A3": 13.9, "from_the_nearest_Rh_site_A": 0.03, "Bader_charge_e": 0.25}, "over_the_lowest_form_eV": {"r²SCAN": 0.0}}, {"form": "B", "Ru": {"height_A": 1.23, "neighbours_A": {"Rh": [2.34, 2.55, 2.55, 2.57, 2.58, 2.63, 2.63, 2.8, 2.8, 2.83]}, "next_atom_beyond_those_A": 3.62, "Voronoi_volume_A3": 14.0, "from_the_nearest_Rh_site_A": 0.03, "Bader_charge_e": 0.25}, "over_the_lowest_form_eV": {"r²SCAN": 0.01}}, {"form": "C", "Ru": {"height_A": 2.67, "neighbours_A": {"Rh": [2.57, 2.57, 2.67, 2.68, 2.68, 2.69, 2.69, 2.69, 2.69, 2.7, 2.7, 2.82]}, "next_atom_beyond_those_A": 3.75, "Voronoi_volume_A3": 13.5, "from_the_nearest_Rh_site_A": 0.02, "Bader_charge_e": 0.25}, "over_the_lowest_form_eV": {"r²SCAN": 0.05}}], "lowest_form_over_the_lowest_state_of_Ru_here_eV": {"r²SCAN": 0.0, "PBEsol": 0.0, "RPBE": 0.0}}, {"defect": "Ru in place of Rh, with one Rh vacancy", "searched": {"PET-MAD": {"starts": 252, "forms": 226, "paths": 357}, "r²SCAN": {"forms": 34, "paths": 12, "further_tops_looked_at": 7}}, "forms": [{"form": "A", "Ru": {"height_A": 1.16, "neighbours_A": {"Rh": [2.33, 2.52, 2.54, 2.55, 2.55, 2.62, 2.66, 2.75, 2.75, 2.92]}, "next_atom_beyond_those_A": 3.59, "Voronoi_volume_A3": 13.7, "from_the_nearest_Rh_site_A": 0.04, "Bader_charge_e": 0.24}, "emptiest_Rh_site_before_it_was_emptied": {"height_A": 1.15, "neighbours_A": {"Rh": [2.37, 2.58, 2.58, 2.6, 2.6, 2.65, 2.65, 2.78, 2.78, 2.85]}, "next_atom_beyond_those_A": 3.63, "Voronoi_volume_A3": 14.3}, "nearest_atom_to_that_site_now_A": 2.09, "Ru_to_that_A": 3.78, "over_the_lowest_form_eV": {"r²SCAN": 0.0}}, {"form": "B", "Ru": {"height_A": 2.63, "neighbours_A": {"Rh": [2.55, 2.56, 2.67, 2.68, 2.68, 2.68, 2.68, 2.71, 2.71, 2.71, 2.71, 2.76]}, "next_atom_beyond_those_A": 3.8, "Voronoi_volume_A3": 13.5, "from_the_nearest_Rh_site_A": 0.06, "Bader_charge_e": 0.25}, "emptiest_Rh_site_before_it_was_emptied": {"height_A": 1.15, "neighbours_A": {"Rh": [2.37, 2.58, 2.58, 2.6, 2.6, 2.65, 2.65, 2.78, 2.78, 2.85]}, "next_atom_beyond_those_A": 3.63, "Voronoi_volume_A3": 14.3}, "nearest_atom_to_that_site_now_A": 2.08, "Ru_to_that_A": 3.74, "over_the_lowest_form_eV": {"r²SCAN": 0.01}}, {"form": "C", "Ru": {"height_A": 1.24, "neighbours_A": {"Rh": [2.33, 2.52, 2.55, 2.55, 2.56, 2.61, 2.65, 2.78, 2.79, 2.86]}, "next_atom_beyond_those_A": 3.6, "Voronoi_volume_A3": 13.8, "from_the_nearest_Rh_site_A": 0.06, "Bader_charge_e": 0.24}, "emptiest_Rh_site_before_it_was_emptied": {"height_A": 1.22, "neighbours_A": {"Rh": [2.37, 2.59, 2.59, 2.6, 2.61, 2.64, 2.64, 2.79, 2.83, 2.83]}, "next_atom_beyond_those_A": 3.64, "Voronoi_volume_A3": 14.4}, "nearest_atom_to_that_site_now_A": 2.08, "Ru_to_that_A": 3.79, "over_the_lowest_form_eV": {"r²SCAN": 0.02}}, {"form": "D", "Ru": {"height_A": 1.23, "neighbours_A": {"Rh": [2.33, 2.54, 2.54, 2.56, 2.58, 2.62, 2.65, 2.79, 2.79, 2.83]}, "next_atom_beyond_those_A": 3.6, "Voronoi_volume_A3": 13.9, "from_the_nearest_Rh_site_A": 0.04, "Bader_charge_e": 0.25}, "emptiest_Rh_site_before_it_was_emptied": {"height_A": 1.22, "neighbours_A": {"Rh": [2.37, 2.59, 2.59, 2.6, 2.61, 2.64, 2.64, 2.79, 2.83, 2.83]}, "next_atom_beyond_those_A": 3.64, "Voronoi_volume_A3": 14.4}, "nearest_atom_to_that_site_now_A": 2.08, "Ru_to_that_A": 4.62, "over_the_lowest_form_eV": {"r²SCAN": 0.08}}, {"form": "E", "Ru": {"height_A": 1.88, "neighbours_A": {"Rh": [2.6, 2.6, 2.61, 2.66, 2.68, 2.69, 2.7, 2.71, 2.72, 2.72, 2.74]}, "next_atom_beyond_those_A": 3.65, "Voronoi_volume_A3": 14.5, "from_the_nearest_Rh_site_A": 0.03, "Bader_charge_e": 0.24}, "emptiest_Rh_site_before_it_was_emptied": {"height_A": 1.15, "neighbours_A": {"Rh": [2.37, 2.58, 2.58, 2.6, 2.6, 2.65, 2.65, 2.78, 2.78, 2.85]}, "next_atom_beyond_those_A": 3.63, "Voronoi_volume_A3": 14.3}, "nearest_atom_to_that_site_now_A": 2.09, "Ru_to_that_A": 5.44, "over_the_lowest_form_eV": {"r²SCAN": 0.17}}, {"form": "F", "Ru": {"height_A": 1.8, "neighbours_A": {"Rh": [2.59, 2.62, 2.65, 2.65, 2.66, 2.67, 2.68, 2.72, 2.74, 2.75]}, "next_atom_beyond_those_A": 3.6, "Voronoi_volume_A3": 15.7, "from_the_nearest_Rh_site_A": 0.03, "Bader_charge_e": 0.25}, "emptiest_Rh_site_before_it_was_emptied": {"height_A": 1.15, "neighbours_A": {"Rh": [2.37, 2.58, 2.58, 2.6, 2.6, 2.65, 2.65, 2.78, 2.78, 2.85]}, "next_atom_beyond_those_A": 3.63, "Voronoi_volume_A3": 14.3}, "nearest_atom_to_that_site_now_A": 2.09, "Ru_to_that_A": 2.68, "over_the_lowest_form_eV": {"r²SCAN": 0.27}}, {"form": "G", "Ru": {"height_A": 1.9, "neighbours_A": {"Rh": [2.6, 2.61, 2.63, 2.64, 2.64, 2.67, 2.71, 2.71, 2.75, 2.75]}, "next_atom_beyond_those_A": 3.62, "Voronoi_volume_A3": 15.3, "from_the_nearest_Rh_site_A": 0.03, "Bader_charge_e": 0.24}, "emptiest_Rh_site_before_it_was_emptied": {"height_A": 1.22, "neighbours_A": {"Rh": [2.37, 2.59, 2.59, 2.6, 2.61, 2.64, 2.64, 2.79, 2.83, 2.83]}, "next_atom_beyond_those_A": 3.64, "Voronoi_volume_A3": 14.4}, "nearest_atom_to_that_site_now_A": 2.08, "Ru_to_that_A": 2.62, "over_the_lowest_form_eV": {"r²SCAN": 0.27}}, {"form": "H", "Ru": {"height_A": 1.17, "neighbours_A": {"Rh": [2.34, 2.52, 2.52, 2.54, 2.55, 2.62, 2.71, 2.74, 2.93]}, "next_atom_beyond_those_A": 3.58, "Voronoi_volume_A3": 15.4, "from_the_nearest_Rh_site_A": 0.07, "Bader_charge_e": 0.26}, "emptiest_Rh_site_before_it_was_emptied": {"height_A": 1.79, "neighbours_A": {"Rh": [2.6, 2.65, 2.65, 2.71, 2.71, 2.71, 2.73, 2.74, 2.74, 2.77, 2.77]}, "next_atom_beyond_those_A": 3.66, "Voronoi_volume_A3": 15.0}, "nearest_atom_to_that_site_now_A": 2.42, "Ru_to_that_A": 2.7, "over_the_lowest_form_eV": {"r²SCAN": 0.62}}, {"form": "I", "Ru": {"height_A": 1.89, "neighbours_A": {"Rh": [2.6, 2.61, 2.62, 2.67, 2.68, 2.69, 2.7, 2.7, 2.73, 2.73, 2.74]}, "next_atom_beyond_those_A": 3.67, "Voronoi_volume_A3": 14.5, "from_the_nearest_Rh_site_A": 0.05, "Bader_charge_e": 0.24}, "emptiest_Rh_site_before_it_was_emptied": {"height_A": 1.79, "neighbours_A": {"Rh": [2.6, 2.65, 2.65, 2.71, 2.71, 2.71, 2.73, 2.74, 2.74, 2.77, 2.77]}, "next_atom_beyond_those_A": 3.66, "Voronoi_volume_A3": 15.0}, "nearest_atom_to_that_site_now_A": 2.42, "Ru_to_that_A": 5.3, "over_the_lowest_form_eV": {"r²SCAN": 0.72}}], "lowest_form_over_the_lowest_state_of_Ru_here_eV": {"r²SCAN": 1.18, "PBEsol": 1.26, "RPBE": 1.06}, "main_hops": [{"hop": 1, "between_forms": ["one that isn't listed", "one that isn't listed"], "atoms_that_move_A": [["Rh", 2.62]], "Rh_at_the_top": {"height_A": 1.2, "neighbours_A": {"Rh": [2.42, 2.5, 2.55, 2.58, 2.78, 2.81]}, "next_atom_beyond_those_A": 3.13, "Voronoi_volume_A3": 17.8, "Bader_charge_e": 0.04}, "top_over_the_lowest_form_eV": {"r²SCAN": 1.2}}, {"hop": 2, "between_forms": ["H", "F"], "atoms_that_move_A": [["Ru", 2.72]], "Ru_at_the_top": {"height_A": 1.11, "neighbours_A": {"Rh": [2.38, 2.49, 2.52, 2.56, 2.75, 2.76]}, "next_atom_beyond_those_A": 3.14, "Voronoi_volume_A3": 17.4, "Bader_charge_e": 0.33, "moment_muB": 1.36}, "top_over_its_two_ends_eV": {"r²SCAN": [0.62, 0.97]}, "top_over_the_lowest_form_eV": {"r²SCAN": 1.24}}, {"hop": 3, "between_forms": ["G", "D"], "atoms_that_move_A": [["Rh", 2.6], ["Ru", 2.58]], "Ru_at_the_top": {"height_A": 1.41, "neighbours_A": {"Rh": [2.39, 2.44, 2.47, 2.51, 2.59, 2.62]}, "next_atom_beyond_those_A": 2.95, "Voronoi_volume_A3": 15.4, "Bader_charge_e": 0.3, "moment_muB": 0.94}, "top_over_its_two_ends_eV": {"r²SCAN": [1.04, 1.22]}, "top_over_the_lowest_form_eV": {"r²SCAN": 1.31}}, {"hop": 4, "between_forms": ["I", "E"], "atoms_that_move_A": [["Rh", 2.38]], "Rh_at_the_top": {"height_A": 1.29, "neighbours_A": {"Rh": [2.47, 2.48, 2.55, 2.55, 2.57]}, "next_atom_beyond_those_A": 2.98, "Voronoi_volume_A3": 17.8, "Bader_charge_e": 0.02}, "top_over_its_two_ends_eV": {"r²SCAN": [0.71, 1.26]}, "top_over_the_lowest_form_eV": {"r²SCAN": 1.44}}], "lowest_route_along_[001]": {"hops_in_a_repeat": 14, "repeat_A": {"[001]": 3.8, "[1-20]": 0.0}, "highest_hop": 2, "migration_barrier_eV": {"r²SCAN": 1.24, "PBEsol": 1.37, "RPBE": 1.21}}, "lowest_route_along_[1-20]": {"hops_in_a_repeat": 11, "repeat_A": {"[001]": 1.9, "[1-20]": 4.25}, "highest_hop": 4, "migration_barrier_eV": {"r²SCAN": 1.44, "PBEsol": 1.55, "RPBE": 1.32}}}, {"defect": "Ru as an interstitial, or on a site beside an interstitial Rh atom", "searched": {"PET-MAD": {"starts": 158, "forms": 29, "paths": 352}, "r²SCAN": {"forms": 13, "paths": 4, "further_tops_looked_at": 4}}, "forms": [{"form": "A", "Ru": {"height_A": 0.12, "neighbours_A": {"Rh": [2.33, 2.37, 2.47, 2.48, 2.51, 2.51, 2.52, 2.68, 2.68]}, "next_atom_beyond_those_A": 3.01, "Voronoi_volume_A3": 12.3, "from_the_nearest_Rh_site_A": 2.05, "Bader_charge_e": 0.22}, "over_the_lowest_form_eV": {"r²SCAN": 0.0}}, {"form": "B", "Ru": {"height_A": 2.73, "neighbours_A": {"Rh": [2.58, 2.58, 2.59, 2.66, 2.67, 2.68, 2.68, 2.69, 2.69, 2.7, 2.71, 2.87]}, "next_atom_beyond_those_A": 3.77, "Voronoi_volume_A3": 13.5, "from_the_nearest_Rh_site_A": 0.05, "Bader_charge_e": 0.25}, "Rh_atom_farthest_off_a_site": {"height_A": 0.09, "neighbours_A": {"Rh": [2.36, 2.38, 2.49, 2.49, 2.51, 2.52, 2.57, 2.7, 2.71]}, "next_atom_beyond_those_A": 3.06, "Voronoi_volume_A3": 12.5, "from_the_nearest_Rh_site_A": 2.07}, "Ru_to_that_A": 4.33, "host_atoms_well_off_their_sites": 1, "over_the_lowest_form_eV": {"r²SCAN": 0.0}}, {"form": "C", "Ru": {"height_A": 1.23, "neighbours_A": {"Rh": [2.42, 2.48, 2.5, 2.52, 2.59, 2.64, 2.68, 2.68, 2.79, 2.95, 3.11]}, "next_atom_beyond_those_A": 3.6, "Voronoi_volume_A3": 13.8, "from_the_nearest_Rh_site_A": 0.2, "Bader_charge_e": 0.25}, "Rh_atom_farthest_off_a_site": {"height_A": 0.1, "neighbours_A": {"Rh": [2.37, 2.39, 2.49, 2.52, 2.52, 2.57, 2.7, 2.71], "Ru": [2.48]}, "next_atom_beyond_those_A": 3.0, "Voronoi_volume_A3": 12.6, "from_the_nearest_Rh_site_A": 2.06}, "Ru_to_that_A": 2.48, "host_atoms_well_off_their_sites": 1, "over_the_lowest_form_eV": {"r²SCAN": 0.04}}, {"form": "D", "Ru": {"height_A": 2.07, "neighbours_A": {"Rh": [2.34, 2.54, 2.57, 2.57, 2.58, 2.6, 2.61, 2.72, 2.89, 2.89, 3.02, 3.02]}, "next_atom_beyond_those_A": 3.67, "Voronoi_volume_A3": 13.5, "from_the_nearest_Rh_site_A": 0.29, "Bader_charge_e": 0.26}, "Rh_atom_farthest_off_a_site": {"height_A": 0.04, "neighbours_A": {"Ru": [2.34], "Rh": [2.38, 2.5, 2.5, 2.51, 2.51, 2.57, 2.69, 2.7]}, "next_atom_beyond_those_A": 3.13, "Voronoi_volume_A3": 12.5, "from_the_nearest_Rh_site_A": 2.06}, "Ru_to_that_A": 2.34, "host_atoms_well_off_their_sites": 1, "over_the_lowest_form_eV": {"r²SCAN": 0.05}}, {"form": "E", "Ru": {"height_A": 0.05, "neighbours_A": {"Rh": [2.69, 2.73, 2.73, 2.74, 2.76, 2.8, 2.82, 2.9, 2.9, 2.9, 2.94, 2.94, 3.0]}, "next_atom_beyond_those_A": 3.72, "Voronoi_volume_A3": 16.1, "from_the_nearest_Rh_site_A": 0.07, "Bader_charge_e": 0.22, "moment_muB": 0.82}, "Rh_atom_farthest_off_a_site": {"height_A": 0.1, "neighbours_A": {"Rh": [2.36, 2.39, 2.48, 2.49, 2.5, 2.52, 2.57, 2.7], "Ru": [2.69]}, "next_atom_beyond_those_A": 3.03, "Voronoi_volume_A3": 12.5, "from_the_nearest_Rh_site_A": 2.06}, "Ru_to_that_A": 2.69, "host_atoms_well_off_their_sites": 1, "over_the_lowest_form_eV": {"r²SCAN": 0.42}}], "lowest_form_over_the_lowest_state_of_Ru_here_eV": {"r²SCAN": 1.23, "PBEsol": 1.27, "RPBE": 1.08}, "main_hops": [{"hop": 1, "between_forms": ["C", "C"], "atoms_that_move_A": [["Rh", 2.36], ["Rh", 2.36]], "Rh_at_the_top": {"height_A": 0.48, "neighbours_A": {"Rh": [2.37, 2.49, 2.57, 2.58, 2.66, 2.7, 2.76], "Ru": [2.4]}, "next_atom_beyond_those_A": 3.07, "Voronoi_volume_A3": 14.2, "Bader_charge_e": -0.04}, "top_over_its_two_ends_eV": {"r²SCAN": [0.82, 0.82]}, "top_over_the_lowest_form_eV": {"r²SCAN": 0.85}}, {"hop": 2, "between_forms": ["A", "C"], "atoms_that_move_A": [["Rh", 2.14], ["Ru", 2.13]], "Ru_at_the_top": {"height_A": 0.58, "neighbours_A": {"Rh": [2.35, 2.41, 2.46, 2.5, 2.53, 2.66, 2.7, 2.73]}, "next_atom_beyond_those_A": 3.09, "Voronoi_volume_A3": 13.8, "Bader_charge_e": 0.25, "moment_muB": 0.63}, "top_over_its_two_ends_eV": {"r²SCAN": [0.93, 0.89]}, "top_over_the_lowest_form_eV": {"r²SCAN": 0.93}}, {"hop": 3, "between_forms": ["A", "E"], "atoms_that_move_A": [["Rh", 2.63], ["Ru", 2.6]], "Ru_at_the_top": {"height_A": 0.05, "neighbours_A": {"Rh": [2.32, 2.44, 2.45, 2.5, 2.51]}, "next_atom_beyond_those_A": 2.86, "Voronoi_volume_A3": 15.1, "Bader_charge_e": 0.3}, "top_over_its_two_ends_eV": {"r²SCAN": [1.13, 0.71]}, "top_over_the_lowest_form_eV": {"r²SCAN": 1.13}}, {"hop": 4, "between_forms": ["A", "E"], "atoms_that_move_A": [["Rh", 2.58], ["Ru", 2.42]], "Ru_at_the_top": {"height_A": 0.06, "neighbours_A": {"Rh": [2.3, 2.43, 2.43, 2.55, 2.55, 2.72, 2.76, 2.87, 2.88]}, "next_atom_beyond_those_A": 3.19, "Voronoi_volume_A3": 14.2, "Bader_charge_e": 0.25}, "top_over_its_two_ends_eV": {"r²SCAN": [1.15, 0.73]}, "top_over_the_lowest_form_eV": {"r²SCAN": 1.15}}], "lowest_route_along_[001]": {"hops_in_a_repeat": 3, "repeat_A": {"[001]": 3.8, "[1-20]": 0.0}, "highest_hop": 2, "migration_barrier_eV": {"r²SCAN": 0.93, "PBEsol": 1.02, "RPBE": 0.89}}, "lowest_route_along_[1-20]": {"hops_in_a_repeat": 2, "repeat_A": {"[001]": 1.9, "[1-20]": 4.25}, "highest_hop": 4, "migration_barrier_eV": {"r²SCAN": 1.15, "PBEsol": 1.26, "RPBE": 1.07}}}], "result": {"in the perfect crystal": {"carried_in_r²SCAN_by": "Ru in place of Rh, with one Rh vacancy", "activation_energy_eV": {"r²SCAN": 3.91, "PBEsol": 4.44, "RPBE": 3.76}}, "along [001]": {"carried_in_r²SCAN_by": "Ru as an interstitial, or on a site beside an interstitial Rh atom", "activation_energy_eV": {"r²SCAN": 2.16, "PBEsol": 2.29, "RPBE": 1.97}}, "along [1-20]": {"carried_in_r²SCAN_by": "Ru as an interstitial, or on a site beside an interstitial Rh atom", "activation_energy_eV": {"r²SCAN": 2.38, "PBEsol": 2.53, "RPBE": 2.14}}, "segregation_energy_eV_negative_if_bound": {"r²SCAN": -0.06, "PBEsol": -0.05, "RPBE": -0.05}, "easiest_top_over_the_lowest_state_in_the_perfect_crystal_eV": {"r²SCAN": 2.09, "PBEsol": 2.24, "RPBE": 1.92}, "easiest_direction_less_the_perfect_crystal_eV": {"r²SCAN": -1.76, "PBEsol": -2.15, "RPBE": -1.79}, "agreement": "The methods agree on the sign. In r²SCAN, PBEsol and RPBE the activation energy is lower along the boundary. They span 0.39 eV, or 18% of the largest.", "with_the_segregation_energy_counted": {"about": "That difference plus the segregation energy is the change in the activation energy of the flux of Ru, while it's dilute and in equilibrium with the perfect crystal. A strongly bound one soon fills its sites, and then gains less.", "easiest_direction_less_the_perfect_crystal_eV": {"r²SCAN": -1.82, "PBEsol": -2.2, "RPBE": -1.84}, "agreement": "The methods agree on the sign. In r²SCAN, PBEsol and RPBE that flux has a lower activation energy along the boundary. They span 0.38 eV, or 17% of the largest."}, "second_code": "On the same structures and the relaxations' k-points, r²SCAN gives the easiest route a migration barrier of 0.94 eV in our DFT code and 0.95 eV in VASP, 1% apart.", "log10_rates": {"about": "The common logarithm of (kT/h) exp(−E/kT), per second, with that activation energy as E. The prefactor is assumed, and entropies and correlation are left out, so it may be off by a few powers of ten.", "at_100_C": {"easiest direction": {"r²SCAN": -16.3, "PBEsol": -18.0, "RPBE": -13.7, "spread": 4.3}, "perfect crystal": {"r²SCAN": -39.9, "PBEsol": -47.1, "RPBE": -37.9, "spread": 9.2}}, "at_400_C": {"easiest direction": {"r²SCAN": -3.0, "PBEsol": -4.0, "RPBE": -1.6, "spread": 2.4}, "perfect crystal": {"r²SCAN": -16.1, "PBEsol": -20.1, "RPBE": -15.0, "spread": 5.1}}}}, "structures": {"of": "Ru as an interstitial, or on a site beside an interstitial Rh atom, at the boundary, relaxed in r²SCAN", "cell_A": [[9.5016, -4.2492, 0.0], [0.0, 8.4984, 0.0], [0.0, 0.0, 26.248]], "boundary_at_z_A": 13.12, "symbols": "Rh Rh Rh Rh Rh Rh Rh Rh Rh Rh Rh Rh Rh Rh Rh Rh Rh Rh Rh Rh Rh Rh Rh Rh Rh Rh Rh Rh Rh Rh Rh Rh Rh Rh Rh Rh Rh Rh Rh Rh Rh Rh Rh Rh Rh Rh Rh Rh Rh Rh Rh Rh Rh Rh Rh Rh Rh Rh Rh Rh Rh Rh Rh Rh Rh Rh Rh Rh Rh Rh Rh Rh Rh Rh Rh Rh Rh Rh Rh Rh Rh Rh Rh Rh Rh Rh Rh Rh Rh Rh Rh Rh Rh Rh Rh Rh Rh Rh Rh Rh Rh Rh Rh Rh Rh Rh Rh Rh Rh Rh Rh Rh Rh Rh Rh Rh Rh Rh Rh Rh Rh Rh Rh Rh Rh Rh Rh Rh Rh Rh Rh Rh Rh Rh Rh Rh Rh Rh Rh Rh Rh Rh Rh Rh Rh Rh Rh Rh Rh Rh Ru", "lowest_form_A": [[0.95, 2.61, 1.15], [2.85, 0.88, 1.79], [2.85, 0.83, 24.38], [0.95, 2.54, 25.02], [0.95, 0.02, 26.21], [4.75, 2.61, 1.15], [6.65, 0.88, 1.79], [6.65, 0.83, 24.38], [4.75, 2.54, 25.02], [4.75, 0.02, 26.21], [2.85, 6.86, 1.15], [4.75, 5.13, 1.79], [4.75, 5.08, 24.38], [2.85, 6.79, 25.02], [2.85, 4.27, 26.21], [8.55, 2.61, 1.15], [10.45, 0.88, 1.79], [10.45, 0.83, 24.38], [8.55, 2.54, 25.02], [8.55, 0.02, 26.21], [6.65, 6.86, 1.15], [8.55, 5.13, 1.79], [8.55, 5.08, 24.38], [6.65, 6.79, 25.02], [6.65, 4.27, 26.21], [-0.95, 3.44, 2.68], [0.95, 1.72, 3.57], [2.85, 0.04, 4.36], [-0.95, 2.58, 5.23], [0.95, 0.9, 6.11], [0.96, 3.46, 6.88], [2.85, 1.76, 7.78], [0.96, 0.07, 8.65], [0.94, 2.63, 9.41], [2.85, 0.9, 10.37], [-0.99, 3.46, 11.2], [0.74, 1.72, 11.89], [0.91, 4.22, 13.06], [-0.96, 3.32, 14.96], [2.85, 0.74, 15.87], [0.94, 2.49, 16.77], [-0.94, 4.18, 17.56], [2.85, 1.64, 18.41], [0.95, 3.35, 19.29], [0.95, 0.78, 20.07], [-0.95, 2.49, 20.94], [0.95, 4.2, 21.81], [0.95, 1.63, 22.6], [-0.95, 3.37, 23.49], [2.85, 3.44, 2.68], [4.75, 1.72, 3.57], [6.65, 0.04, 4.36], [2.85, 2.58, 5.23], [4.75, 0.9, 6.11], [4.75, 3.46, 6.88], [6.66, 1.76, 7.76], [4.74, 0.07, 8.65], [4.76, 2.63, 9.41], [6.69, 0.88, 10.26], [2.85, 3.56, 11.01], [4.96, 1.72, 11.89], [4.79, 4.22, 13.06], [4.82, 1.55, 14.32], [2.85, 3.36, 15.15], [6.69, 0.76, 15.88], [4.76, 2.49, 16.77], [2.85, 4.2, 17.61], [6.66, 1.64, 18.4], [4.75, 3.35, 19.29], [4.75, 0.78, 20.07], [2.85, 2.49, 20.94], [4.75, 4.2, 21.81], [4.75, 1.63, 22.6], [2.85, 3.37, 23.49], [0.95, 7.69, 2.68], [2.85, 5.97, 3.55], [4.75, 4.28, 4.35], [0.95, 6.84, 5.22], [2.85, 5.16, 6.05], [2.85, 7.71, 6.89], [4.74, 6.02, 7.75], [2.85, 4.34, 8.55], [2.85, 6.89, 9.45], [4.76, 5.17, 10.29], [0.94, 7.69, 11.24], [2.85, 5.99, 11.9], [2.85, 8.34, 13.16], [2.85, 5.82, 14.28], [0.94, 7.55, 14.97], [4.75, 5.03, 15.87], [2.85, 6.74, 16.73], [0.95, 8.43, 17.54], [4.75, 5.9, 18.41], [2.85, 7.59, 19.28], [2.85, 5.05, 20.11], [0.95, 6.74, 20.95], [2.85, 8.45, 21.8], [2.85, 5.89, 22.61], [0.95, 7.62, 23.49], [6.65, 3.44, 2.68], [8.55, 1.72, 3.56], [10.45, 0.04, 4.36], [6.65, 2.58, 5.23], [8.56, 0.9, 6.09], [8.56, 3.46, 6.89], [10.46, 1.77, 7.75], [8.57, 0.06, 8.6], [8.56, 2.62, 9.43], [10.44, 0.92, 10.29], [6.69, 3.46, 11.2], [8.55, 1.74, 11.9], [8.54, 4.22, 13.12], [8.55, 1.58, 14.28], [6.66, 3.32, 14.96], [10.45, 0.78, 15.87], [8.55, 2.49, 16.73], [6.64, 4.18, 17.56], [10.46, 1.65, 18.41], [8.55, 3.34, 19.27], [8.56, 0.79, 20.07], [6.65, 2.49, 20.94], [8.55, 4.2, 21.8], [8.55, 1.64, 22.6], [6.65, 3.37, 23.49], [4.75, 7.69, 2.68], [6.65, 5.97, 3.56], [8.55, 4.29, 4.36], [4.75, 6.84, 5.22], [6.65, 5.14, 6.09], [6.65, 7.71, 6.89], [8.54, 6.01, 7.76], [6.63, 4.31, 8.6], [6.64, 6.87, 9.43], [8.51, 5.14, 10.26], [4.76, 7.69, 11.24], [6.66, 5.98, 11.9], [6.66, 8.47, 13.12], [6.65, 5.83, 14.28], [4.77, 7.55, 14.97], [8.52, 5.01, 15.88], [6.65, 6.74, 16.73], [4.75, 8.43, 17.54], [8.55, 5.89, 18.4], [6.65, 7.59, 19.28], [6.65, 5.04, 20.07], [4.75, 6.74, 20.95], [6.65, 8.45, 21.8], [6.65, 5.88, 22.6], [4.75, 7.62, 23.49], [0.88, 1.55, 14.33], [2.85, 2.36, 13.01]], "top_of_the_easiest_route_A": [[0.95, 2.61, 1.15], [2.85, 0.88, 1.79], [2.85, 0.83, 24.38], [0.95, 2.54, 25.02], [0.95, 0.02, 26.21], [4.75, 2.61, 1.15], [6.65, 0.88, 1.79], [6.65, 0.83, 24.38], [4.75, 2.54, 25.02], [4.75, 0.02, 26.21], [2.85, 6.86, 1.15], [4.75, 5.13, 1.79], [4.75, 5.08, 24.38], [2.85, 6.79, 25.02], [2.85, 4.27, 26.21], [8.55, 2.61, 1.15], [10.45, 0.88, 1.79], [10.45, 0.83, 24.38], [8.55, 2.54, 25.02], [8.55, 0.02, 26.21], [6.65, 6.86, 1.15], [8.55, 5.13, 1.79], [8.55, 5.08, 24.38], [6.65, 6.79, 25.02], [6.65, 4.27, 26.21], [-0.95, 3.46, 2.68], [0.95, 1.75, 3.57], [2.85, 0.08, 4.37], [-0.96, 2.63, 5.24], [0.95, 0.96, 6.12], [0.95, 3.52, 6.91], [2.85, 1.84, 7.79], [0.95, 0.17, 8.68], [0.94, 2.72, 9.5], [2.86, 0.99, 10.29], [-1.04, 3.68, 11.06], [-0.27, 1.95, 12.5], [0.98, 4.36, 13.0], [-0.92, 3.18, 14.89], [2.92, 0.65, 15.92], [0.95, 2.41, 16.79], [-0.95, 4.1, 17.53], [2.85, 1.57, 18.43], [0.95, 3.29, 19.28], [0.95, 0.73, 20.07], [-0.94, 2.45, 20.95], [0.95, 4.17, 21.81], [0.95, 1.61, 22.6], [-0.95, 3.35, 23.49], [2.85, 3.46, 2.68], [4.75, 1.75, 3.57], [6.65, 0.08, 4.36], [2.85, 2.63, 5.24], [4.75, 0.96, 6.1], [4.74, 3.53, 6.88], [6.65, 1.85, 7.76], [4.75, 0.16, 8.62], [4.76, 2.74, 9.41], [6.61, 1.03, 10.29], [2.91, 3.69, 11.09], [4.82, 1.87, 11.91], [4.77, 4.27, 13.11], [4.74, 1.47, 14.29], [2.84, 3.19, 14.88], [6.65, 0.68, 15.85], [4.74, 2.4, 16.73], [2.86, 4.1, 17.53], [6.65, 1.56, 18.4], [4.75, 3.28, 19.28], [4.76, 0.72, 20.07], [2.85, 2.45, 20.95], [4.75, 4.16, 21.81], [4.75, 1.61, 22.6], [2.85, 3.35, 23.49], [0.95, 7.71, 2.68], [2.85, 6.0, 3.56], [4.75, 4.32, 4.36], [0.95, 6.89, 5.23], [2.84, 5.21, 6.09], [2.84, 7.78, 6.9], [4.74, 6.1, 7.76], [2.84, 4.41, 8.6], [2.84, 6.98, 9.45], [4.78, 5.28, 10.3], [0.94, 7.93, 11.35], [2.84, 6.11, 11.91], [2.93, 8.24, 13.31], [2.86, 5.72, 14.31], [0.95, 7.39, 15.03], [4.76, 4.92, 15.85], [2.87, 6.64, 16.74], [0.95, 8.34, 17.56], [4.76, 5.81, 18.41], [2.86, 7.52, 19.28], [2.85, 4.98, 20.07], [0.95, 6.69, 20.94], [2.85, 8.41, 21.81], [2.85, 5.86, 22.6], [0.95, 7.6, 23.48], [6.65, 3.46, 2.68], [8.55, 1.75, 3.56], [10.45, 0.07, 4.38], [6.65, 2.64, 5.22], [8.55, 0.96, 6.09], [8.55, 3.53, 6.9], [10.45, 1.85, 7.77], [8.55, 0.17, 8.6], [8.56, 2.73, 9.45], [10.45, 1.03, 10.31], [6.67, 3.56, 11.26], [8.54, 1.84, 11.9], [8.49, 3.96, 13.32], [8.55, 1.47, 14.31], [6.61, 3.21, 14.98], [10.46, 0.65, 15.85], [8.54, 2.39, 16.74], [6.63, 4.09, 17.57], [10.46, 1.56, 18.4], [8.55, 3.28, 19.28], [8.56, 0.73, 20.07], [6.65, 2.44, 20.94], [8.55, 4.16, 21.81], [8.55, 1.61, 22.6], [6.65, 3.35, 23.48], [4.75, 7.71, 2.68], [6.65, 6.0, 3.57], [8.55, 4.32, 4.37], [4.74, 6.89, 5.22], [6.65, 5.21, 6.1], [6.65, 7.78, 6.88], [8.55, 6.09, 7.78], [6.64, 4.4, 8.62], [6.63, 6.99, 9.41], [8.52, 5.24, 10.26], [4.73, 7.81, 11.26], [6.59, 6.12, 11.9], [6.64, 8.52, 13.12], [6.67, 5.72, 14.28], [4.8, 7.46, 14.97], [8.49, 4.9, 15.9], [6.67, 6.65, 16.73], [4.78, 8.34, 17.57], [8.56, 5.82, 18.43], [6.66, 7.52, 19.28], [6.66, 4.97, 20.07], [4.76, 6.69, 20.94], [6.66, 8.41, 21.81], [6.65, 5.86, 22.6], [4.75, 7.6, 23.48], [0.97, 1.36, 14.5], [2.23, 1.98, 12.54]]}, "notes_on_the_results": {"doubts": ["For Ru in place of Rh, with one Rh vacancy, at the boundary: the final single point at its highest point along [001] is magnetic, which lowers it by 0.06 eV in r²SCAN, and it wasn't relaxed in that state.", "For Ru in place of Rh, with one Rh vacancy, in the perfect crystal: the final single point at its highest point in any direction is magnetic, which lowers it by 0.15 eV in r²SCAN, and it wasn't relaxed in that state."]}, "run_times": ["search for forms and paths on the learned potential PET-MAD, 17 runs (107 to 151 atoms): 3 to 3,655 s each on 8 vCPUs (AMD EPYC, Intel Xeon).", "search for forms and paths on the learned potential PET-MAD, 2 runs (149 to 151 atoms): 1,478 to 3,509 s each on 16 vCPUs (AMD EPYC, Intel Xeon).", "r²SCAN relaxations of forms, paths and saddles in our DFT code, 68 runs (149 to 151 atoms): 107 to 3,030 s each on 16 vCPUs (AMD EPYC, Intel Xeon).", "r²SCAN single point, with a search for lower electronic states, in our DFT code, 14 runs (149 to 151 atoms): 57 to 78 s each on one H100.", "PBEsol stresses of the perfect crystal, for its lattice, in our DFT code (1 atoms): 6 s on 16 vCPUs (AMD EPYC).", "PBEsol single point, with a search for lower electronic states, in our DFT code, 12 runs (149 to 151 atoms): 26 to 45 s each on one H100.", "RPBE stresses of the perfect crystal, for its lattice, in our DFT code (1 atoms): 5 s on 16 vCPUs (AMD EPYC).", "RPBE single point, with a search for lower electronic states, in our DFT code, 12 runs (149 to 151 atoms): 27 to 51 s each on one H100.", "r²SCAN single point, with a search for lower electronic states, in our DFT code, 17 runs (107 to 149 atoms): 379 to 2,540 s each on 16 vCPUs (AMD EPYC, AMD EPYC 9755, Intel Xeon, Intel Xeon 6975P-C).", "r²SCAN single point, with a search for lower electronic states, in our DFT code, in which at least one calculation stopped for want of memory, 2 runs (149 atoms): 1,565 to 1,678 s each on 16 vCPUs (AMD EPYC, Intel Xeon).", "r²SCAN single point, with a search for lower electronic states, in our DFT code, 2 runs (108 to 150 atoms): 39 to 61 s each on one H200.", "PBEsol single point, with a search for lower electronic states, in our DFT code (150 atoms): 33 s on one H200.", "RPBE single point, with a search for lower electronic states, in our DFT code (150 atoms): 27 s on one H200.", "r²SCAN relaxations of forms, paths and saddles in our DFT code, 6 runs (107 to 108 atoms): 170 to 867 s each on 8 vCPUs (AMD EPYC, Intel Xeon).", "PBEsol single point, with a search for lower electronic states, in our DFT code, 5 runs (107 to 108 atoms): 139 to 651 s each on 8 vCPUs (AMD EPYC, Intel Xeon).", "RPBE single point, with a search for lower electronic states, in our DFT code, 5 runs (107 to 108 atoms): 259 to 715 s each on 8 vCPUs (AMD EPYC, Intel Xeon)."]}